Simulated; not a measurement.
{"capacitor": "A film of polar (Pca2₁) Hf₀.₅Zr₀.₅O₂ (001), 8 cation planes thick, at the polar bulk's lattice, between NiO₂-ended LaNiO₃(001) electrodes", "model": "It's a periodic stack at 0 K, which starts as one domain with abrupt, coherent interfaces, though the search may move their outermost anions. One slab of the electrode joins the film's top to the next image's bottom, which shorts the capacitor. The cell's area is 26.4 Å², each plane has 2 of the film's cations, and the electrodes are strained onto it. The alloy is one ordered arrangement, with the same composition in every layer, so its gap can differ from a random alloy's. Unless a change is named, the film starts stoichiometric, with each face ending in half of a plane of O, one for each outermost cation. Polarisation is counted from the cubic fluorite's, with every O kept between its two planes of cations.", "method": "Plane-wave PAW DFT in VASP 6.6.1 at 520 eV, with 6 irreducible k-points, Gaussian smearing of 0.15 eV and no spin. For each face the learned potential PET-MAD proposed structures, from a basin-hopping search of the registry and the outermost atoms' places, at one orientation of the electrode. Where it found several low ones, they were ranked by three DFT steps each, in a film of 6 cation planes whose middle was held as in the bulk. The whole stack's atoms and its third cell vector were then relaxed in r²SCAN+rVV10, with PET-MAD proposing the steps. Every other method is a single point on that structure. A barrier is the distance from the Fermi level to the film's band edge, extrapolated to its outermost cations along the straight line of the electrostatic potential at its middle's atoms, whose slope is the field. In a polar (001) fluorite that line is fitted with a tail from each face, which falls to 31% a plane, so its field is the one that the middle would have without the faces' distortions. r²SCAN+rVV10's edges are those of a crystal that repeats the film's middle, on a Γ-centred mesh and without spin–orbit coupling. Each other method's edges are those, moved by its difference from r²SCAN+rVV10 in the bulk. r²SCAN+rVV10, PBEsol, LDA and RPBE, whose gaps are too small, are each self-consistent in the whole stack. The values with HSE06's edges keep r²SCAN+rVV10's potential and Fermi level in the stack. Here HSE06 is also self-consistent in the whole stack, electrode included, on a coarser mesh of 2 irreducible k-points. Its difference from r²SCAN+rVV10 on that mesh is added to r²SCAN+rVV10's values on the usual one. A hybrid isn't reliable in metals, so neither HSE06 value is a reference for the other. As a second code, Quantum ESPRESSO 7.5 repeats PBEsol on the same structure and k-points, with PseudoDojo's norm-conserving pseudopotentials at 84 Ry.", "known_errors": "These ideal interfaces miss our marks against measured ones, which are rough, oxidised and full of defects. Our 52 barriers with HSE06's edges are a mean of 0.6 eV (28%) off, counting three that we couldn't calculate as wholly wrong, and their changes between electrodes 0.47 eV (94%), with 71% of signs right. In GaN the Fermi level always came out too near the valence band, by up to 1.2 eV. In our own tests, HSE06 in the whole stack differed from its edges alone by a mean of 0.15 eV, and by up to 0.7 (25%). An electrode twice as thick moved two stacks' barriers by up to 0.07 eV (3%), and Quantum ESPRESSO matched VASP's PBEsol barriers to a mean of 0.01 eV (under 1%). Faces of nearly the same energy can have very different barriers, and the search can miss a lower one. Between HfO₂, Hf₀.₅Zr₀.₅O₂ and ZrO₂ on one electrode, beyond the usual shift between those films, 30% of the barriers differed by over 0.25 eV (14% of their mean), and the worst by 2.5 eV, which can reverse the change on switching. So such a difference may come from the face that was found, and not from the film or electrode.", "numerical_checks": "The relaxation took 5 DFT points, and left a largest force of 0.028 eV/Å. With the faces' tails fitted, r²SCAN+rVV10's voltage across the film, as the top's barrier less the bottom's, is -0.18 V, where a plain line gives -0.40. A single point with spin ended with moments of up to 0.90 µB, on Ni, and an energy 0.962 eV a cell lower. A finer k-mesh moves PBEsol's barriers by up to 0.006 eV (0.1% of its gap), and the voltage across the film from -0.021 to -0.011 V (by 46%). Spin moves r²SCAN+rVV10's barriers by up to 0.047 eV (1.0% of its gap), and the voltage across the film from -0.177 to -0.130 V (by 26%).", "doubts": ["The electrode is strained by up to 6.2%.", "Some of these results are doubtful; see the notes after them."], "the_film's_bulk": {"lattice": "stress-free", "atoms_in_its_cell": 12, "that_cell's_r²SCAN+rVV10_edges_A": [5.245, 5.035, 5.057], "angles_deg": [90.0, 90.0, 90.0], "gaps_eV": {"r²SCAN+rVV10": 4.59, "PBEsol": 4.03, "LDA": 3.97, "RPBE": 4.14, "TASK": 5.33, "HSE06": 5.75}, "the_polar_phase's_r²SCAN+rVV10_polarisation_across_the_film_uC_per_cm2": 54.7, "its_PBEsol_optical_permittivity": 5.22}, "the_electrodes": {"crystal": "cubic perovskite LaNiO₃", "face": "NiO₂-ended LaNiO₃(001)", "r²SCAN+rVV10_bulk_a_b_c_A": [3.795, 3.795, 3.795], "principal_strains_to_fit_the_film_percent": [-2.3, -6.2], "atomic_planes": 7, "atoms_in_its_first_plane": {"O": 4, "Ni": 2}}, "outcome_polarised_upwards": "It stays polar, with 95% of the bulk's polarisation across its middle.", "barriers_at_the_bottom_and_top_eV": {"HSE06's edges on r²SCAN+rVV10's line-up": {"for_electrons": [4.94, 4.76], "for_holes": [0.83, 1.0]}, "r²SCAN+rVV10": {"for_electrons": [4.52, 4.34], "for_holes": [0.09, 0.27]}, "PBEsol": {"for_electrons": [3.9, 3.88], "for_holes": [0.14, 0.16]}, "LDA": {"for_electrons": [3.84, 3.84], "for_holes": [0.15, 0.14]}, "RPBE": {"for_electrons": [4.02, 3.97], "for_holes": [0.14, 0.19]}, "HSE06 in the whole stack": {"for_electrons": [5.15, 4.89], "for_holes": [0.61, 0.88]}, "PBEsol in Quantum ESPRESSO": {"for_electrons": [3.91, 3.89], "for_holes": [0.15, 0.16]}}, "upward_field_in_the_film_MV_per_cm": {"r²SCAN+rVV10": -1.0, "PBEsol": -0.1, "LDA": 0.0, "RPBE": -0.3, "HSE06 in the whole stack": -1.5, "PBEsol in Quantum ESPRESSO": -0.1}, "barriers_on_the_coarser_mesh_eV": {"r²SCAN+rVV10": {"for_electrons": [4.57, 4.27], "for_holes": [0.04, 0.34]}, "HSE06": {"for_electrons": [5.21, 4.82], "for_holes": [0.56, 0.95]}}, "notes_on_the_results": {"doubts": ["In this stack, the bottom electrode's plane 1, counted from the film, rearranged, with atoms 0.5 Å (rms) from its crystal's sites.", "In this stack, the top electrode's plane 1, counted from the film, rearranged, with atoms 0.5 Å (rms) from its crystal's sites.", "In this stack, in r²SCAN+rVV10 a band edge at a face is within 0.3 eV of the Fermi level or past it, so carriers may spill into the film and screen it more than they would with the true gap."]}, "run_times": ["search for an interface's structure with the learned potential PET-MAD, 2 runs (60 atoms): 358 to 455 s each on 32 vCPUs (Intel Xeon).", "first relaxation of a capacitor with the learned potential PET-MAD, 4 runs (72 to 84 atoms): 15 to 21 s each on 8 vCPUs (AMD EPYC).", "PBEsol single points of a capacitor, and of a crystal that repeats its film's middle, in Quantum ESPRESSO (84 atoms): 1,453 s on 32 vCPUs (Intel Xeon)."]}